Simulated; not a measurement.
{"formula": "Eu3US6", "space_group": "R-3", "property": "plasma frequency and Fermi velocity", "method": {"name": "r²SCAN+rVV10", "program": "The DFT code and BoltzTraP2 26.3.1", "known_error": "In our tests on 28 metals, its plasma frequencies missed the measured ones by 13% in the median and were mostly too high, most of all in the magnets Fe and FeSn, at 1.7 and 2.6 times the measured."}, "notes": ["BoltzTraP2 interpolated the bands from 178 irreducible k-points. The sums over the Fermi surface are at 300 K, without spin–orbit coupling. The plasma frequency is Drude's, unscreened. All electrons are taken to have one mean free path λ, which isn't calculated. Correlations that make electrons heavier are left out.", "In reality an actinide's 5f bands are much changed by spin–orbit coupling and by correlation, which are left out, so these figures are only a rough guide wherever those bands reach the Fermi level.", "These are the figures of the magnetic order that is given, and can change much with that order.", "The remaining notes are on the crystal's structure and ground state.", "r²SCAN can make the volume of a compound of divalent Eu 5% too small.", "A partly filled 5f shell has several states in r²SCAN, and a calculation can end in one that is up to 0.1 eV per atom above the lowest, with another gap and another ranking of the magnetic orders.", "The ground state's moments on uranium are the spins alone, without the orbital moments that spin–orbit coupling brings. The real moments on uranium, and their order, may be quite different, or they may vanish.", "r²SCAN+rVV10 can give a metal moments that are too large, or that the real one lacks, and can choose the wrong order."], "caution": "Some of these results are doubtful; see the notes after them.", "structure": {"cell": {"a": 11.731, "c": 13.833}, "sites": [["Eu", "18f", 0.0499, 0.2713, 0.201], ["U", "3a", 0, 0, 0], ["U", "3b", 0, 0, 0.5], ["S", "18f", 0.0222, 0.2005, 0.3993], ["S", "18f", 0.0323, 0.1911, 0.8861]], "relaxed_in": "r²SCAN+rVV10", "starting_structure": "a guess, made by putting other elements into another crystal's structure, and relaxing or resizing it with learned potentials"}, "values": {"plasma_frequency_eV": 0.26, "rms_fermi_velocity_1e5_m_per_s": 0.21, "resistivity_times_mean_free_path_1e-16_ohm_m2": 173, "lowest_plasma_frequency_eV": 0.24, "highest_plasma_frequency_eV": 0.29, "resistivity_times_mean_free_path_along_best_axis_1e-16_ohm_m2": 139, "resistivity_times_mean_free_path_along_worst_axis_1e-16_ohm_m2": 197, "spin_polarisation_of_current_percent": 100}, "ground_state": {"method": "r²SCAN+rVV10", "program": "dft", "energy_above_hull_meV_per_atom": 38, "magnetic_order": "ferromagnetic"}, "notes_on_the_results": {"notes": ["The plasma frequency is 0.24 eV in the ab plane and 0.29 along c, with a root mean square of 0.26.", "The resistivity times λ is 197 × 10⁻¹⁶ Ω m² in the ab plane and 139 along c, with a harmonic mean of 173.", "The mean plasma frequency is 0.26 eV for the majority spin and 0.00 eV for the minority spin, which add in squares. In these sums the two spins have 1.58 and 0.00 states per eV and atom. With one relaxation time, the current's spin polarisation is 100%, in favour of the majority spin.", "r²SCAN+rVV10 puts europium's filled 4f states too high, so the real crystal may be a semiconductor, with no Fermi surface.", "The remaining notes are on the crystal's structure and ground state.", "r²SCAN puts europium's filled 4f states too high, which often closes a gap, and then makes its magnetic order unreliable. In that functional the crystal's electrons nearly fill whole bands, so the real one may well be a semiconductor. r²SCAN puts the filled 5f levels of uranium too high and the empty ones too low, which can close a gap, and then makes its magnetic order unreliable."]}, "run_times": {"this_property": ["r²SCAN+rVV10 single point with band energies, 7 runs (20 atoms, 196 k-points, spin-polarised): from 63 s (bands at 26 k-points) to 2.7 min (bands at 160 k-points) on 16 vCPUs, summing to 13 min.", "BoltzTraP2, band interpolation and Boltzmann transport, 3 runs (20 atoms, 25 bands): from 6 s (26 irreducible k-points) to 7 s (78 irreducible k-points) on 4 vCPUs (Intel Xeon), summing to 19 s.", "Together these used 3.5 vCPU-hours."]}}